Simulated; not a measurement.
{"material": "P-6m2 NbN(10-10) on I-4 Cu₂ZnSnSe₄(100)", "family": "metals on semiconductors and insulators", "design": {"substrate": "Cu2ZnSnSe4", "film": "NbN P-6m2", "fit": 1}, "method": "One abrupt interface between two stoichiometric slabs in vacuum, at 0 K, with the film strained to the substrate. Indices are on the axes of each space group's standard setting. Each crystal was relaxed beforehand in r²SCAN+rVV10 in VASP. The learned potential PET-MAD ranked its faces and endings, and with D3 chose the arrangement, and but for magnetic metals and some other magnets set the film's thinning and inner displacements and each slab's far face, which DFT holds as they are. r²SCAN+rVV10 in our DFT code (PAW, 480 eV, dipole correction) relaxed up to 6 Å on each side of the interface, and the same atoms of each slab alone, for up to three pairs of endings. The values are those of the pair with the highest work of separation less the cost of its two cuts, which is the potential's less what the bare slabs gain in DFT. Band edges are those of the unstrained bulk crystals in HSE06, plus any spin–orbit shift from r²SCAN in VASP, lined up by the atoms' potentials in each slab's middle, and followed to the interface along any field there.", "check_against_measurements": {"summary": "The barriers were compared with published measurements on 249 pairs, whatever face was measured and with a pair's two barriers related by its measured gap, and were 0.45 eV off for electrons and 0.53 for holes (root mean square), with the largest misses on wide gaps. Their differences between two substrates under one metal beat predicting none, though for electrons only narrowly without the gaps of over 5 eV, but those between two metals on one substrate didn't: they were 0.44 eV off against 0.38, though 70% of those measured at 0.2 eV or more had the right sign. The works were compared with those of 62 pairs, mostly from liquid drops on ceramics or glass and then raised by 28% (the median by which the solid metals' calculated surface energies exceed their liquids' measured surface tensions), and were 0.76 J/m² too high on average, most of all on nitrides, SiC and diamond, and their differences were worse than predicting none (1.04 against 0.54 J/m²). The dipole is unchecked. Where two metals' barriers were calculated to differ by 0.65 eV or more, the measured difference was typically a third of that, so a ranking of metals is the calculation's, and may not hold in real contacts. The 25 electron barriers that were calculated at 0.6 eV or less, with 1.5 eV or more for holes, were 0.5 eV too low on average. About a fifth of the library was added after this comparison: most of its magnets, ordered alloys and semimetals, every crystal of over 24 atoms, and those with Pr, Nd or a noble gas. Eleven electron barriers with those metals, seven of them Cr's, were then 0.77 eV off, or 0.43 without Cr on BN, which was 2.2 eV too low. Three more were stopped unfinished.", "properties": {"electron barrier": {"bar": "missed, with an error in a change of substrate of 0.63 eV, against a bar of 0.40 and 1.31 for predicting no change", "least_change_taken_as_resolved": "0.65 eV"}, "hole barrier": {"bar": "missed, with an error in a change of substrate of 0.80 eV, against a bar of 0.40 and 1.71 for predicting no change", "least_change_taken_as_resolved": "0.8 eV"}}, "failed": {"a barrier's change between two metals on one substrate": "an error of 0.44 eV, against a bar of 0.40 and 0.38 for predicting no change", "work of separation": "an error in a change of 1.04 J/m², against a bar of 0.45 and 0.54 for predicting no change"}}, "warnings": ["Nothing tests how far the two crystals would react in time, or whether this interface could be grown. Other faces, endings or oxygen contents can give very different values."], "caution": "Some of these results are doubtful; see the notes after them.", "substrate": {"formula": "Cu2ZnSnSe4", "space_group": "I-4", "lattice_lengths_A": [5.678, 5.678, 11.33], "face": "(100)", "cells_in_the_ending": 1, "outer_planes_before_relaxing": "Se₂, Cu₂ZnSn at 1.5 Å, Se₄ at 2.9 Å (the cut goes through a plane of Se₄, and leaves it partly filled, with Se₂)", "on_the_relaxed_bare_face": "each element's outermost atom lies at a depth of 0.0 Å for Se, 1.4 Å for Sn, 1.8 Å for Cu and 1.9 Å for Zn", "hse06_gap_eV": 0.76, "r2scan_rvv10_gap_without_spin_orbit_coupling_eV": 0.08, "spin_orbit_coupling_included": true, "bare_ionisation_energy_eV": 6.0, "bare_electron_affinity_eV": 5.24}, "film": {"formula": "NbN", "space_group": "P-6m2", "lattice_lengths_A": [2.948, 2.948, 2.873], "face": "(10-10)", "cells_in_the_ending": 1, "outer_planes_before_relaxing": "N, Nb at 0.9 Å, N at 2.6 Å", "on_the_relaxed_bare_face": "each element's outermost atom lies at a depth of 0.0 Å for N and 0.6 Å for Nb", "note": "The lattice lengths are the unstrained crystal's, and the bare levels the strained film's.", "bare_work_function_eV": 5.57}, "fit": "8 cells of NbN(10-10) on 1 of Cu₂ZnSnSe₄(100), with [1-210] along [010], in 64.3 Å² and 144 atoms; the film is strained by −1.4% and −3.7% in the plane and +1.5% along its normal", "values": {"electron_barrier_eV": 0.07, "hole_barrier_eV": 0.69, "work_of_separation_J_per_m2": 0.24, "shortest_distance_across_A": 3.22, "interface_dipole_eV": 0.26}, "standard_errors": {"work_of_separation_J_per_m2": 0.01, "electron_barrier_eV": 0.25, "hole_barrier_eV": 0.25, "interface_dipole_eV": 0.54, "shortest_distance_across_A": 0.65}, "definitions": {"electron_barrier_eV": "The substrate's conduction edge less the Fermi level.", "hole_barrier_eV": "The Fermi level less the substrate's valence edge.", "work_of_separation_J_per_m2": "The energy to part the interface into two relaxed slabs, with the film still strained.", "shortest_distance_across_A": "The shortest distance between an atom of the substrate and one of the film.", "interface_dipole_eV": "How far joining raises the film's levels against the substrate's, from where a common vacuum level puts them.", "standard_errors": "Rough allowances for tied endings, a field in a slab, charge in r²SCAN's bands or a semimetal's gap on the k-mesh. They aren't statistical, and leave out the method's own error."}, "search": ["the learned potential PET-MAD, with D3's dispersion, relaxed 32 placings of 2 pairs of endings, and has a work of separation of 0.22 J/m² for this one", "Cu₂ZnSnSe₄ ends, before relaxing and in one cell of its face, in Se₂, Cu₂ZnSn at 1.5 Å, Se₄ at 2.9 Å (the cut goes through a plane of Se₄, and leaves it partly filled, with Se₂)", "NbN ends, before relaxing and in one cell of its face, in N, Nb at 0.9 Å, N at 2.6 Å"], "other_endings": ["in the same DFT with Cu₂ZnSnSe₄ ending in another arrangement of the same planes, which ranks 0.02 J/m² behind: electron barrier −0.22 eV, hole barrier 0.98 eV, dipole +1.27 eV and work of separation 0.25 J/m², with a bare ionisation energy of 5.28 eV for Cu₂ZnSnSe₄ and N–Se nearest across (its joined cell's furthest atom, of Sn, moved 1.00 Å; less sure, for charge in r²SCAN's own bands and a negative barrier)", "another pair of endings ties with the first, in this ranking or in the potential's alone, so its values could have come first"], "bonding": "shortest distance across 3.22 Å (N–Se, the film's atom first); contacts within 1.17 times their covalent radii and 0.7 Å of both atoms' shortest: none", "structure": {"cell_A": [[5.678, 0.0, 0.0], [0.0, 11.33, 0.0], [0.0, 0.0, 50.4]], "symbols": "Se Se Cu Cu Zn Sn Se Se Se Se Cu Cu Zn Sn Se Se Se Se Cu Cu Zn Sn Se Se Se Se Cu Cu Zn Sn Se Se Se Se Cu Cu Zn Sn Se Se Se Se Cu Cu Zn Sn Se Se Se Se Cu Cu Zn Sn Se Se Se Se Cu Cu Zn Sn Se Se Nb N Nb N Nb N Nb N Nb N Nb N Nb N Nb N Nb N Nb N Nb N Nb N Nb N Nb N Nb N Nb N Nb N Nb N Nb N Nb N Nb N Nb N Nb N Nb N Nb N Nb N Nb N Nb N Nb N Nb N Nb N Nb N Nb N Nb N Nb N Nb N Nb N Nb N Nb N Nb N", "substrate_atoms": 64, "positions_from_the_learned_potential_A": [[4.4, 1.29, 6.78], [1.31, 4.44, 6.7], [2.57, 5.01, 8.49], [0.0, 8.5, 9.4], [3.07, 0.71, 8.55], [0.04, 2.94, 8.16], [1.52, 6.89, 9.7], [4.14, 10.08, 9.74], [4.23, 4.24, 9.9], [1.34, 1.43, 9.93], [5.63, 11.25, 11.24], [2.82, 2.81, 11.23], [5.68, 5.66, 11.24], [2.82, 8.48, 11.28], [4.21, 1.36, 12.58], [1.52, 4.31, 12.63], [1.32, 9.97, 12.73], [4.31, 7.02, 12.78], [2.84, 5.67, 14.1], [0.0, 8.5, 14.1], [2.84, 11.33, 14.1], [0.0, 2.83, 14.1], [1.37, 7.02, 15.42], [4.36, 9.97, 15.47], [4.16, 4.31, 15.57], [1.47, 1.36, 15.62], [0.0, 0.0, 16.94], [2.84, 2.83, 16.94], [0.0, 5.67, 16.94], [2.84, 8.5, 16.94], [4.21, 1.36, 18.26], [1.52, 4.31, 18.31], [1.32, 9.97, 18.41], [4.31, 7.02, 18.46], [2.84, 5.67, 19.78], [0.0, 8.5, 19.78], [2.84, 0.0, 19.78], [0.0, 2.83, 19.78], [1.37, 7.02, 21.1], [4.36, 9.97, 21.15], [4.16, 4.31, 21.25], [1.47, 1.36, 21.3], [0.0, 0.0, 22.62], [2.84, 2.83, 22.62], [0.0, 5.67, 22.62], [2.84, 8.5, 22.62], [4.21, 1.36, 23.94], [1.52, 4.31, 23.98], [1.32, 9.97, 24.09], [4.3, 7.0, 24.14], [2.9, 5.55, 25.5], [0.01, 8.46, 25.46], [2.84, 11.33, 25.47], [0.03, 2.81, 25.43], [1.51, 7.09, 26.77], [4.28, 9.89, 26.81], [4.4, 4.39, 27.0], [1.32, 1.23, 27.02], [0.21, 10.73, 28.22], [2.82, 2.85, 27.37], [5.45, 6.35, 28.12], [2.79, 8.6, 28.52], [1.55, 10.18, 29.95], [4.1, 6.93, 29.86], [1.46, 4.24, 43.7], [0.04, 5.65, 42.79], [0.04, 4.24, 41.11], [4.3, 5.65, 40.23], [1.46, 4.24, 38.51], [0.05, 5.65, 37.63], [0.05, 4.24, 35.92], [4.3, 5.65, 35.05], [4.3, 4.24, 33.29], [0.05, 5.65, 32.65], [4.3, 4.24, 43.7], [2.88, 5.65, 42.79], [2.88, 4.24, 41.11], [1.46, 5.65, 40.23], [4.3, 4.24, 38.51], [2.89, 5.65, 37.63], [2.88, 4.24, 35.92], [1.46, 5.65, 35.05], [1.46, 4.24, 33.29], [2.88, 5.65, 32.67], [1.46, 7.07, 43.7], [0.04, 8.49, 42.79], [0.04, 7.07, 41.11], [4.3, 8.48, 40.23], [1.46, 7.07, 38.51], [0.05, 8.48, 37.63], [0.04, 7.07, 35.92], [4.3, 8.48, 35.05], [4.3, 7.07, 33.27], [0.04, 8.48, 32.67], [4.3, 7.07, 43.7], [2.88, 8.49, 42.79], [2.88, 7.07, 41.11], [1.46, 8.48, 40.23], [4.3, 7.07, 38.51], [2.89, 8.48, 37.63], [2.88, 7.07, 35.92], [1.46, 8.49, 35.04], [1.46, 7.07, 33.29], [2.88, 8.48, 32.65], [1.46, 9.91, 43.7], [0.04, 11.32, 42.79], [0.04, 9.9, 41.11], [4.3, 11.32, 40.23], [1.46, 9.9, 38.51], [0.05, 11.32, 37.63], [0.05, 9.9, 35.92], [4.3, 11.31, 35.05], [4.3, 9.9, 33.28], [0.04, 11.32, 32.66], [4.3, 9.91, 43.7], [2.88, 11.32, 42.79], [2.88, 9.9, 41.11], [1.46, 11.32, 40.23], [4.3, 9.9, 38.51], [2.89, 11.32, 37.63], [2.88, 9.9, 35.92], [1.46, 11.32, 35.04], [1.46, 9.9, 33.25], [2.89, 11.33, 32.67], [1.46, 1.41, 43.7], [0.04, 2.82, 42.79], [0.04, 1.4, 41.11], [4.3, 2.82, 40.23], [1.46, 1.4, 38.51], [0.05, 2.82, 37.63], [0.04, 1.4, 35.92], [4.3, 2.82, 35.05], [4.3, 1.41, 33.29], [0.04, 2.82, 32.65], [4.3, 1.41, 43.7], [2.88, 2.82, 42.79], [2.88, 1.4, 41.11], [1.46, 2.82, 40.23], [4.3, 1.4, 38.51], [2.89, 2.82, 37.63], [2.88, 1.4, 35.92], [1.46, 2.82, 35.05], [1.46, 1.4, 33.28], [2.88, 2.82, 32.65]], "relaxed_positions_A": [[4.4, 1.29, 6.78], [1.31, 4.44, 6.7], [2.57, 5.01, 8.49], [0.0, 8.5, 9.4], [3.07, 0.71, 8.55], [0.04, 2.94, 8.16], [1.52, 6.89, 9.7], [4.14, 10.08, 9.74], [4.23, 4.24, 9.9], [1.34, 1.43, 9.93], [5.63, 11.25, 11.24], [2.82, 2.81, 11.23], [5.68, 5.66, 11.24], [2.82, 8.48, 11.28], [4.21, 1.36, 12.58], [1.52, 4.31, 12.63], [1.32, 9.97, 12.73], [4.31, 7.02, 12.78], [2.84, 5.67, 14.1], [0.0, 8.5, 14.1], [2.84, 11.33, 14.1], [0.0, 2.83, 14.1], [1.37, 7.02, 15.42], [4.36, 9.97, 15.47], [4.16, 4.31, 15.57], [1.47, 1.36, 15.62], [0.0, 0.0, 16.94], [2.84, 2.83, 16.94], [0.0, 5.67, 16.94], [2.84, 8.5, 16.94], [4.21, 1.36, 18.26], [1.52, 4.31, 18.31], [1.32, 9.97, 18.41], [4.31, 7.02, 18.46], [2.84, 5.67, 19.78], [0.0, 8.5, 19.78], [2.84, 0.0, 19.78], [0.0, 2.83, 19.78], [1.37, 7.02, 21.1], [4.36, 9.97, 21.15], [4.16, 4.31, 21.25], [1.47, 1.36, 21.3], [0.0, 0.0, 22.62], [2.84, 2.83, 22.62], [0.0, 5.67, 22.62], [2.84, 8.5, 22.62], [4.21, 1.36, 23.94], [1.52, 4.31, 23.98], [1.32, 9.97, 24.08], [4.31, 7.01, 24.13], [2.9, 5.56, 25.49], [0.03, 8.46, 25.46], [2.82, 11.34, 25.48], [0.03, 2.81, 25.43], [1.51, 7.1, 26.75], [4.26, 9.87, 26.78], [4.37, 4.38, 26.98], [1.3, 1.22, 27.05], [0.2, 10.66, 28.19], [2.81, 2.83, 27.37], [5.46, 6.35, 28.11], [2.79, 8.6, 28.54], [1.57, 10.24, 29.93], [4.08, 6.9, 29.86], [1.46, 4.24, 43.72], [0.04, 5.65, 42.81], [0.04, 4.24, 41.13], [4.3, 5.65, 40.25], [1.46, 4.24, 38.53], [0.05, 5.65, 37.65], [0.04, 4.24, 35.93], [4.3, 5.65, 35.05], [4.3, 4.24, 33.29], [0.05, 5.65, 32.65], [4.3, 4.24, 43.72], [2.88, 5.65, 42.81], [2.88, 4.24, 41.13], [1.46, 5.65, 40.25], [4.3, 4.24, 38.53], [2.89, 5.65, 37.65], [2.89, 4.24, 35.93], [1.46, 5.65, 35.05], [1.47, 4.24, 33.29], [2.88, 5.65, 32.66], [1.46, 7.07, 43.72], [0.04, 8.49, 42.81], [0.04, 7.07, 41.13], [4.3, 8.49, 40.25], [1.46, 7.07, 38.53], [0.05, 8.49, 37.65], [0.04, 7.07, 35.92], [4.3, 8.49, 35.05], [4.31, 7.07, 33.28], [0.04, 8.48, 32.66], [4.3, 7.07, 43.72], [2.88, 8.49, 42.81], [2.88, 7.07, 41.13], [1.46, 8.49, 40.25], [4.3, 7.07, 38.53], [2.89, 8.49, 37.65], [2.89, 7.07, 35.92], [1.47, 8.49, 35.05], [1.47, 7.07, 33.3], [2.89, 8.48, 32.66], [1.46, 9.91, 43.72], [0.04, 11.32, 42.81], [0.04, 9.9, 41.13], [4.3, 11.32, 40.25], [1.46, 9.9, 38.53], [0.05, 11.32, 37.65], [0.05, 9.9, 35.92], [4.31, 11.32, 35.05], [4.3, 9.9, 33.3], [0.04, 11.33, 32.65], [4.3, 9.91, 43.72], [2.88, 11.32, 42.81], [2.88, 9.9, 41.13], [1.46, 11.32, 40.25], [4.3, 9.9, 38.53], [2.89, 11.32, 37.65], [2.88, 9.9, 35.92], [1.46, 11.32, 35.05], [1.46, 9.9, 33.27], [2.89, 11.33, 32.66], [1.46, 1.41, 43.72], [0.04, 2.82, 42.81], [0.04, 1.41, 41.13], [4.3, 2.82, 40.25], [1.46, 1.41, 38.53], [0.05, 2.82, 37.65], [0.05, 1.41, 35.93], [4.3, 2.82, 35.05], [4.3, 1.41, 33.29], [0.05, 2.82, 32.64], [4.3, 1.41, 43.72], [2.88, 2.82, 42.81], [2.88, 1.41, 41.13], [1.46, 2.82, 40.25], [4.3, 1.41, 38.53], [2.89, 2.82, 37.65], [2.88, 1.41, 35.93], [1.46, 2.82, 35.05], [1.47, 1.41, 33.29], [2.88, 2.82, 32.65]], "largest_force_eV_per_A": 0.06}, "notes_on_the_results": {"known_limit": "Against measurements of liquid metals on crystals with a gap, this method's works of separation did worse than predicting no change. They are those of ideal, clean faces, and can be many times the measured ones, above all on diamond, SiC and nitrides. Our DFT code often warns that a k-mesh, which is shifted off Γ, lacks the crystal's symmetry. For 107 bulk crystals with that warning, the HSE06 gaps were within 0.1 eV of VASP's. Its effect on the slabs is untested. ", "warnings": ["Cu₂ZnSnSe₄'s bare levels, and so the dipole, are those of its partly filled plane, and may be far from a real surface's. So may the line-up, where the crystals hardly bond.", "r²SCAN all but closes Cu₂ZnSnSe₄'s gap, so its edges are less sure.", "The Fermi level has reached r²SCAN's own conduction band, whose carriers hold it back, so the barriers are less sure. The edges are read just behind the relaxed atoms."]}, "run_times": ["structure search with the learned potential PET-MAD and D3 (144 atoms): 266 s on 16 vCPUs (AMD EPYC).", "r²SCAN+rVV10 potentials and edges of a bulk crystal in our DFT code (8 atoms): 9 s on 16 vCPUs (AMD EPYC).", "HSE06 band edges of a bulk crystal in our DFT code (8 atoms): 23 s on 16 vCPUs (Intel Xeon).", "r²SCAN+rVV10 relaxation of a slab in our DFT code, 5 runs (64 to 144 atoms): 49 to 684 s each on 16 vCPUs (AMD EPYC).", "r²SCAN+rVV10 single point of a slab in our DFT code, 2 runs (144 atoms): 314 to 483 s each on 60 vCPUs (AMD EPYC, Intel Xeon).", "r²SCAN+rVV10 single point of a slab in our DFT code, 3 runs (64 to 80 atoms): 76 to 208 s each on 16 vCPUs (AMD EPYC, Intel Xeon)."]}